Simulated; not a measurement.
{"series": "Ir in place of Cu at the dislocations of Cu", "what_changes": "the dislocation", "about": "These values are gathered from the members' own records, and the series may have further members that aren't given here. A pair of members is compared in the methods that have both. The methods disagree on it if two put it in opposite orders, each by more than any stated margin, and it's otherwise too close to tell if one is within that margin. Signs are counted likewise. A percentage is null where the mean size is within the margin. Agreement between methods doesn't show that they're right.", "quantities": [{"quantity": "the binding energy at the best place found, in eV (positive for attraction)", "methods_and_checks": ["Plane-wave PAW DFT, on periodic arrays of dislocations 1 to 4 nm apart. PBEsol relaxed the structures, or RPBE those of Fe, Co and Ni, and the other methods are single points. This kind of calculation narrowly missed its check against measurements. r²SCAN gave 9 of 13 bindings within a factor of 1.5 (median error 18%), while H in Al, N in Fe, O in Ta and Ag in Al were 36 to 70% too weak. Differences between like cases had 13 of 16 signs right, but a median error of 53%, where 50% was allowed. That covers only the hosts Al, Fe, Ni, Cu, Ag, Ta and W."], "members": [{"member": "1/2⟨110⟩ 60° dislocation", "PBEsol": 0.08, "r²SCAN": 0.07, "RPBE": 0.02}, {"member": "1/2⟨110⟩ edge dislocation", "PBEsol": 0.07, "r²SCAN": 0.07, "RPBE": -0.01}], "agreement": {"margin": 0.03, "all methods": {"on_each_member's_sign": {"agree": 0, "disagree": 0, "too_close_to_tell": 2}, "on_each_pair's_order": {"agree": 0, "disagree": 0, "too_close_to_tell": 1}}, "r²SCAN against PBEsol": {"on_each_member's_sign": {"agree": 2, "disagree": 0}, "on_each_pair's_order": {"agree": 0, "disagree": 0, "too_close_to_tell": 1}, "mean_difference": -0.005, "mean_absolute_difference_as_percent_of_the_mean_size": 6.7, "mean_absolute_difference_in_changes_between_members_as_percent_of_their_mean_size": null}, "RPBE against PBEsol": {"on_each_member's_sign": {"agree": 0, "disagree": 0, "too_close_to_tell": 2}, "on_each_pair's_order": {"agree": 0, "disagree": 0, "too_close_to_tell": 1}, "mean_difference": -0.07, "mean_absolute_difference_as_percent_of_the_mean_size": 93.3, "mean_absolute_difference_in_changes_between_members_as_percent_of_their_mean_size": null}}}]}